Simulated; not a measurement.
{"film": "amorphous In–Ga–Zn oxide (In:Ga:Zn = 1:1:2)", "defect": "one added F", "series": "Added F atoms in amorphous In–Ga–Zn oxide (In:Ga:Zn = 1:1:2), from site to site", "method": "Plane-wave PAW DFT in our DFT code, at the one k-point (¼, ¼, ¼) and at the film's own fixed lattice. r²SCAN found the structures, with the middle of a smooth cutoff at 330 eV in the searches and then at 540 eV. HSE06, DD-PBE0 and HISS are single points at those structures, at 510 eV. DD-PBE0 has 1/ε∞ = 0.28 of exact exchange, by the film's calculated ε∞, and HISS is a double range-separated hybrid. An even number of electrons was relaxed without spin, and then tested for a lower magnetic state in r²SCAN, but not in the hybrids. \"HSE06, relaxed\" is no single point, but has each structure converged again in HSE06. At each charge DFT relaxed starting structures about the site. Where a first round of those gave a form of the wanted sort, with an even number of electrons, a learned potential proposed more. The lowest form of that sort was taken, which needn't be the lowest in the cell. Where hops were searched, it then settled, step by step, into any lower minimum that it reaches with its charge kept, either over less than 0.2 eV or, if that minimum is no hop away, by a way no higher than its lowest hop. The film wasn't annealed about it. Only the ion F⁻ was searched, between the film's atoms or in the place of an O that it pushes out. The first starts lay within about 3.5 Å of the chosen O, and were followed wherever they relaxed to. A hop moves the defect by over 1.5 Å, or changes which anions are bonded to each other. It keeps its charge all the way, and in r²SCAN has a barrier back of at least 0.15 eV. Ways on which the charge leaves for a band weren't aimed at, and don't count. A move of under 2.5 Å counts only if the ion both loses a metal and gains one. Changing places with an O was hardly searched. A hop may only cross the void that it's in, and leaving that can take several times as much, so the lowest doesn't show how mobile it is. A hop's barrier is r²SCAN's highest saddle over the start, with no zero-point energy or correction for images. Where it has several, those within 0.1 eV of that one were tested too, and some lower ones, as where its prefactor is large. Its rate adds the waiting time over any of them that lengthens the wait by a quarter or more in some method. An untested one may still be the slowest. A rate is along that one way, and counts no time in any minimum but the start. A hop's end may fall further. A single hop may be undone, so these aren't the activation energies of diffusion. Climbing-image nudged elastic bands (NEBs) ran towards the likeliest neighbouring minima. A saddle was sought at each hump, and any that converged was relaxed down both sides, until saddles, or NEBs with no hump, joined the two ends, or a few rounds had run. The lowest hops found are given, with each sort of end in turn. Rates are from harmonic transition-state theory with quantum modes and no thermal expansion, times Skodje and Truhlar's tunnelling factor for a parabolic barrier. A prefactor is one saddle's rate divided by exp(−barrier/kT), so it includes the zero-point energy, which the barrier leaves out. Every method's rate has r²SCAN's prefactor, in which any other mode within 15 cm⁻¹ of zero counts as 15. The modes are the whole cell's, at the lower cutoff. Structures and charges are r²SCAN's. A way that was still unjoined after a few rounds of NEBs was dropped, unless those put it under every joined hop, in which case more were run. In, Ga and Zn count as bonded to O, F or N within 2.65, 2.35 and 2.5 Å, and to Cl within 0.35 more. Two anions are bonded within 2.1 Å, or 2.3 with Cl. A metal's count of O leaves out an added O₂. Its bond to O is broken or made if it passes that length by 0.15 Å on both sides.", "film's_making": "The film is modelled by 8 cubic, periodic and stoichiometric cells of 162 atoms, with no surface and no hydrogen of their own. A learned potential cooled each from a melt, at 30 K/ps from 1,900 to 700 K, at no pressure. Most compositions were cooled more slowly, but those like this one then tend to crystallise. r²SCAN relaxed the cells to zero pressure, though a cube keeps a shear stress of about 1 GPa, and aged them: it put a vacancy (neutral, and +2) or a proton at each O, or a hydride beside each metal atom, relaxed, undid that and relaxed again, and kept any form that was over 0.04 eV lower with no O–O or metal–metal bond. A wider search can still find lower ones. A sputtered or ALD film isn't made so, and its structure may differ.", "known_errors": "At 14 sites of seven such defects in two compositions, r²SCAN's search was repeated with about twice the starts and paths. Two, of F and Cl in an O's place, found lower starts and hadn't ended. Of the others' 14 lowest barriers, eight stayed within 0.05 eV, and six fell, by 3 to 23%, so a lower hop is often missed. Converged again in cells four times as large, in r²SCAN at the lower cutoff, 13 barriers moved by 0.06 eV (root mean square; 4% of their mean), and one of them by about 20%. Another, which moves 26 atoms, didn't converge there. At the same structures, 94 r²SCAN barriers, none of them O₂'s, differed in VASP by 0.05 eV (root mean square; 4% of their mean), and the oxide ion's by 9%. Against the RPA at the same structures, 131 barriers of F, Cl, N₂ and the oxide ion differed by 8% in r²SCAN, 4% in HSE06, 5% in DD-PBE0 and 14% in HISS (root mean squares, over their mean of 1.3 eV). These defects' prefactors weren't tested, and nor was the harmonic approximation.", "lab_check": "We know of no measured barrier or rate that is surely this defect's, so these values are unchecked.", "cell": {"atoms": "In18 Ga18 Zn36 O90", "side_Å": 12.79, "film's_density_g/cm³": 5.67}, "site": "cell 2, site 126, an O that was chosen at random, apart from its cell's others", "charges": [{"charge": "−1", "start": {"it_is": "a fluoride ion", "its_anions": [{"atom": "F", "its_metals_(and_how_many_O_each_has)": "Zn at 1.98 Å (3 O), Zn at 2.04 Å (3 O), In at 2.46 Å (5 O)", "Bader_charge_e": -0.81}]}, "search": "21 relaxations at neighbouring places, 24 NEBs and 26 saddles, some of which may be the same", "hops": [{"hop": "F moves to another place", "its_move_Å": 4.01, "its_metals": {"kept": "In", "lost": "Zn2", "gained": "InGa"}, "saddles_on_the_way": 2, "film's_change": {"furthest_move": "F by 4.01 Å", "move_over_0.5_Å": "1 F and 1 O"}, "saddle": {"its_unstable_mode_moves_most": "F", "its_anions": [{"atom": "F", "its_metals_(and_how_many_O_each_has)": "Zn at 2.14 Å (3 O), In at 2.16 Å (5 O), Zn at 2.31 Å (4 O), Zn at 2.46 Å (3 O)", "Bader_charge_e": -0.81}], "atoms_within_3.5_Å_of_the_moving_F_xyz": "F 0.00 0.00 0.00; Zn 0.57 0.54 -1.99; In 1.64 -1.21 0.70; Zn -1.43 -0.30 1.79; Zn -1.93 -0.90 -1.23; O 2.07 -0.48 -1.35; O -2.51 0.11 0.27; O 0.26 -1.41 2.24; O -1.07 -0.18 -2.77; O 0.58 2.46 -1.61; O 1.60 1.47 2.48; Ga -2.84 1.82 -0.22; O 1.71 -2.96 -0.47", "imaginary_wavenumber_cm⁻¹": 70}, "end": {"it_is": "a fluoride ion", "its_anions": [{"atom": "F", "its_metals_(and_how_many_O_each_has)": "In at 2.23 Å (5 O), Ga at 2.26 Å (4 O), In at 2.55 Å (5 O)", "Bader_charge_e": -0.82}]}, "end_over_the_start_eV": {"r²SCAN": 0.55, "HSE06": 0.67, "DD-PBE0": 0.69, "HISS": 0.82, "HSE06, relaxed": 0.67}, "barrier_eV": {"r²SCAN": 1.09, "HSE06": 1.15, "DD-PBE0": 1.17, "HISS": 1.22, "HSE06, relaxed": 1.15}, "barrier's_range_across_methods": {"eV": 0.13, "percent_of_their_mean": 12}, "zero-point_change_eV": -0.01, "rates": {"100 °C": {"prefactor_THz": 4.1, "log10_of_the_rate_per_second": {"r²SCAN": -2.1, "HSE06": -2.9, "DD-PBE0": -3.1, "HISS": -3.9, "HSE06, relaxed": -2.9}, "range_in_decades": 1.8}, "250 °C": {"prefactor_THz": 4.0, "log10_of_the_rate_per_second": {"r²SCAN": 2.1, "HSE06": 1.5, "DD-PBE0": 1.4, "HISS": 0.8, "HSE06, relaxed": 1.5}, "range_in_decades": 1.3}, "400 °C": {"prefactor_THz": 4.0, "log10_of_the_rate_per_second": {"r²SCAN": 4.5, "HSE06": 4.0, "DD-PBE0": 3.9, "HISS": 3.5, "HSE06, relaxed": 4.0}, "range_in_decades": 1.0}}}, {"hop": "F moves to another place", "its_move_Å": 3.58, "its_metals": {"kept": "Zn", "lost": "InZn", "gained": "GaZn"}, "saddles_on_the_way": 1, "film's_change": {"furthest_move": "F by 3.58 Å", "move_over_0.5_Å": "1 F, 1 O and 1 Zn", "bonds_broken": "2 Zn–O", "bonds_made": "3 Zn–O"}, "saddle": {"its_unstable_mode_moves_most": "F", "its_anions": [{"atom": "F", "its_metals_(and_how_many_O_each_has)": "Zn at 2.02 Å (4 O), Zn at 2.25 Å (4 O), Ga at 2.27 Å (4 O)", "Bader_charge_e": -0.82}], "atoms_within_3.5_Å_of_the_moving_F_xyz": "F 0.00 0.00 0.00; Zn -0.47 1.58 1.17; Zn 0.42 1.26 -1.81; Ga -1.15 -1.59 1.14; O -1.30 0.03 2.10; O 0.52 -0.62 -2.39; O 0.56 -2.34 1.03; O 0.57 2.55 -0.27; Zn -1.23 -1.36 -2.11; O -1.90 -2.17 -0.42; Zn 2.12 -1.42 -1.61; Zn 1.98 -1.45 1.83; Zn -3.06 0.79 1.31", "imaginary_wavenumber_cm⁻¹": 95}, "end": {"it_is": "a fluoride ion", "its_anions": [{"atom": "F", "its_metals_(and_how_many_O_each_has)": "Ga at 2.06 Å (4 O), Zn at 2.07 Å (3 O), Zn at 2.12 Å (4 O)", "Bader_charge_e": -0.8}]}, "end_over_the_start_eV": {"r²SCAN": 0.51, "HSE06": 0.63, "DD-PBE0": 0.67, "HISS": 0.88, "HSE06, relaxed": 0.63}, "barrier_eV": {"r²SCAN": 1.2, "HSE06": 1.29, "DD-PBE0": 1.32, "HISS": 1.51, "HSE06, relaxed": 1.28}, "barrier's_range_across_methods": {"eV": 0.31, "percent_of_their_mean": 24}, "zero-point_change_eV": -0.06, "rates": {"100 °C": {"prefactor_THz": 14.0, "log10_of_the_rate_per_second": {"r²SCAN": -3.0, "HSE06": -4.2, "DD-PBE0": -4.7, "HISS": -7.2, "HSE06, relaxed": -4.2}, "range_in_decades": 4.2}, "250 °C": {"prefactor_THz": 11.0, "log10_of_the_rate_per_second": {"r²SCAN": 1.5, "HSE06": 0.6, "DD-PBE0": 0.3, "HISS": -1.5, "HSE06, relaxed": 0.7}, "range_in_decades": 3.0}, "400 °C": {"prefactor_THz": 9.5, "log10_of_the_rate_per_second": {"r²SCAN": 4.0, "HSE06": 3.3, "DD-PBE0": 3.1, "HISS": 1.7, "HSE06, relaxed": 3.4}, "range_in_decades": 2.3}}}], "barriers_of_the_other_hops_that_were_found,_in_r²SCAN_at_the_lower_cutoff_eV": [1.53, 1.59, 1.67, 2.49]}], "note_on_the_runs": "A run of rough relaxations has up to four, with the time of all and the steps of the longest.", "run_times": ["rough r²SCAN relaxations of a search, in our DFT code, 6 runs (163 atoms): 405 to 1,205 s each on 4 vCPUs (AMD EPYC, AMD EPYC 9755, Intel Xeon).", "rough r²SCAN bands, with their saddles and descents, in our DFT code, 24 runs (163 atoms): 395 to 5,291 s each on 4 vCPUs (AMD EPYC, AMD EPYC 9755, Intel Xeon).", "r²SCAN saddle search and single point, in our DFT code, 2 runs (163 atoms): 246 to 262 s each on 8 vCPUs (AMD EPYC 9755).", "single points in HSE06, DD-PBE0, HISS, with the search for lower states, in our DFT code, 4 runs (163 atoms): 38 to 53 s each on one H100.", "HSE06 saddle search and single point, in our DFT code, 2 runs (163 atoms): 28 to 29 s each on one H100.", "r²SCAN relaxation and single point, in our DFT code, 2 runs (163 atoms): 215 to 281 s each on 8 vCPUs (AMD EPYC 9755).", "HSE06 relaxation and single point, in our DFT code, 2 runs (163 atoms): 21 to 40 s each on one H100.", "the whole cell's rough r²SCAN force constants, by finite differences, in our DFT code, 3 runs (163 atoms): 188 to 238 s each on one H100."]}